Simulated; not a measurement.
{"formula": "Fr4NaBr5", "space_group": "I4", "property": "Bader charges", "method": {"name": "r²SCAN+rVV10, with Bader's analysis of the density", "program": "our DFT code", "known_error": "In our tests on over 100 crystals, our DFT code's and VASP's mean charges of an element differed by 0.01 e in the median, and by about 0.3 e at most, in perchlorates, where our DFT code's match a calculation with all the electrons."}, "notes": ["A Bader charge is not an oxidation state: in a salt it's usually smaller, and in an alloy it also counts how the atoms share the space.", "Our own script averages the atoms' charges, and gives any maximum of the density on a bond between two like atoms of a non-metal or metalloid to those atoms.", "The values leave out spin–orbit coupling.", "The remaining notes are on the crystal's structure and ground state.", "Nearly all the compounds of Fr from which the hull is built are copies of like elements' compounds, so a missing competing phase is likelier than usual.", "The gap of a halide in r²SCAN+rVV10 is typically 25 to 35% too narrow, by our tests.", "With spin–orbit coupling a gap in r²SCAN+rVV10 is usually too narrow, so it needn't be nearer the real one than the gap without."], "structure": {"cell": {"a": 11.104, "c": 7.248}, "sites": [["Fr", "8c", 0.085, 0.3044, 0], ["Na", "2a", 0, 0, 0.4596], ["Br", "2a", 0, 0, 0.0581], ["Br", "8c", 0.0928, 0.2586, 0.502]], "relaxed_in": "r²SCAN+rVV10", "starting_structure": "a guess, made by putting other elements into another crystal's structure, with its cell estimated from like compounds, by learned potentials and a fit to DFT's volumes"}, "values": {"mean_charges_e": {"Fr": 0.84, "Na": 0.89, "Br": -0.85}, "mean_basin_volumes_Å3": {"Fr": 45.6, "Na": 11.0, "Br": 47.9}}, "ground_state": {"method": "r²SCAN+rVV10", "program": "our DFT code", "energy_above_hull_meV_per_atom": 84, "magnetic_order": "none"}, "notes_on_the_results": {"notes": ["The basins leave out 3% of the cell, where the density is under 0.001 electrons per bohr³."]}, "run_times": {"this_property": ["Our DFT code, r²SCAN+rVV10 single point with Bader charges (10 atoms, 96 k-points): 37 s on 4 vCPUs (AMD EPYC)."]}}